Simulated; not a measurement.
{"formula": "Ra2ZnReO6", "space_group": "Fm-3m", "property": "plasma frequency and Fermi velocity", "method": {"name": "r²SCAN", "program": "The DFT code and BoltzTraP2 26.3.1", "known_error": "In our tests on 28 metals, its plasma frequencies missed the measured ones by 13% in the median and were mostly too high, most of all in the magnets Fe and FeSn, at 1.7 and 2.6 times the measured."}, "notes": ["BoltzTraP2 interpolated the bands from 816 irreducible k-points. The sums over the Fermi surface are at 300 K, without spin–orbit coupling. The plasma frequency is Drude's, unscreened. All electrons are taken to have one mean free path λ, which isn't calculated. Correlations that make electrons heavier are left out.", "These are the figures of the magnetic order that is given, and can change much with that order.", "The remaining notes are on the crystal's structure and ground state.", "Nearly all the compounds of Ra from which the hull is built are copies of like elements' compounds, so a missing competing phase is likelier than usual.", "Without a U, r²SCAN can turn an insulating oxide or halide with moments into a metal.", "The magnetic orders were compared without spin–orbit coupling, which is strong on Re, and can change which is lowest.", "r²SCAN can give a metal moments that are too large, or that the real one lacks, and can choose the wrong order."], "caution": "The crystal's structure or ground state is in some doubt; see the notes after the results.", "structure": {"cell": {"a": 8.221}, "sites": [["Ra", "8c", 0.25, 0.25, 0.25], ["Zn", "4a", 0, 0, 0], ["Re", "4b", 0.5, 0.5, 0.5], ["O", "24e", 0.2645, 0, 0]], "relaxed_in": "r²SCAN", "starting_structure": "a guess, made by putting other elements into another crystal's structure, with its cell estimated from like compounds, by learned potentials and a fit to DFT's volumes"}, "values": {"plasma_frequency_eV": 1.15, "rms_fermi_velocity_1e5_m_per_s": 1.49, "resistivity_times_mean_free_path_1e-16_ohm_m2": 62.8, "spin_polarisation_of_current_percent": 100}, "ground_state": {"method": "r²SCAN", "program": "dft", "energy_above_hull_meV_per_atom": 23, "magnetic_order": "ferromagnetic"}, "notes_on_the_results": {"notes": ["The mean plasma frequency is 1.15 eV for the majority spin and 0.00 eV for the minority spin, which add in squares. In these sums the two spins have 0.32 and 0.00 states per eV and atom. With one relaxation time, the current's spin polarisation is 100%, in favour of the majority spin.", "The remaining notes are on the crystal's structure and ground state.", "The Re ions lie on a symmetry axis and, by a rough count from the net moment, may have their d level partly filled. Uniform strains that split it led to no clearly lower state, but no run started from a Jahn–Teller distortion that alternates from ion to ion. So r²SCAN could have missed a gap that needs such a distortion, or an order of the orbitals or charges."]}, "run_times": {"this_property": ["r²SCAN single point with band energies, 9 runs (10 atoms, 1,024 k-points, spin-polarised): from 18 s (bands at 29 k-points) to 87 s (bands at 816 k-points) on 16 vCPUs (Intel Xeon), summing to 5.9 min.", "BoltzTraP2, band interpolation and Boltzmann transport, 5 runs (10 atoms, 4 bands): from 4 s (29 irreducible k-points) to 14 s (816 irreducible k-points) on 4 vCPUs (AMD EPYC), summing to 32 s.", "Together these used 97 vCPU-minutes."]}}